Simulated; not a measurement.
{"title": "Ge (adatom) + Al (top layer) → Ge (top layer) + Al (adatom), on AlN(11-20)", "sort": "incorporation of an adatom", "process": "epitaxy on AlN from the vapour, or its doping, pretreatment or contamination", "equation": "Ge (adatom) + Al (top layer) → Ge (top layer) + Al (adatom)", "surface": "AlN(11-20): the unreconstructed a-plane. It is clean.", "series": [{"series": "incorporation of an adatom, as the dopant changes (its sublattice: cation sites; crystal: AlN; face: (11-20); cover: none)", "what_changes": "the dopant", "here": "Ge"}, {"series": "incorporation of an adatom, as the crystal changes (dopant: Ge; its sublattice: cation sites; face: (11-20); cover: none)", "what_changes": "the crystal", "here": "AlN"}, {"series": "incorporation of an adatom, as the face changes (dopant: Ge; its sublattice: cation sites; crystal: AlN; cover: none)", "what_changes": "the face", "here": "(11-20)"}], "method": {"slab": "The slab has 5 atomic layers, and was built at the bulk's r²SCAN+rVV10 lattice constants. Its lowest layer is held, as is the underside's ending of H. The top's reconstruction and cover were chosen, and weren't tested against others. For this record DFT relaxed all but the 32 held atoms of the slab's 97 (Al₄₀GeN₄₀H₁₆), in a periodic cell of 10.75 by 9.95 Å at 90° (1.07 nm²) that is 22.5 Å high.", "dft": "Plane-wave PAW DFT in our DFT code, with a cutoff of 510 eV (around which the plane waves fade out), a 2×2 mesh of k-points shifted from Γ by 0.5 and 0.5 of a step, Gaussian smearing of 0.02 eV and a dipole correction. Structures were converged on r²SCAN+rVV10's own forces, to 0.03 eV/Å unless a doubt says otherwise, by our optimiser, in which a learned potential only chooses the next point. Each energy is then a single point with a search for lower electronic states, magnetic ones included. The values in HSE06-D3(BJ), rev-vdW-DF2, RPBE and ωB97M-V are such single points on r²SCAN+rVV10's structures, and not those methods' own minima or saddles. RPBE has no dispersion term, so can put a state that dispersion binds, as it does a large adsorbed molecule, far too high.", "search": "Where a state's sites or forms were searched, that was done with the potential PET-MAD (PET-MAD-S 1.6, learned from r²SCAN without spin), with D3(BJ) added. DFT relaxed the lowest few, and its lowest is given, passing over any that were seen to have split or swapped atoms. A lower form may exist."}, "known_errors": ["This sort of energy hasn't been checked against measurements.", "On our structures, mostly of non-metals, VASP's single points repeated 133 of r²SCAN+rVV10's barriers to 0.008 eV on average (1% of their mean size), and 159 reaction energies to 0.012 eV (1%). A finer k-mesh moved such values by under 0.01 eV on average (under 1%), and by 0.17 eV at most.", "Energies are electronic ones, extrapolated to no smearing, with no zero-point, thermal or entropy terms and no spin–orbit coupling. They hold for this slab and coverage, and the slab's size wasn't varied for this case."], "values": [{"quantity": "incorporation energy", "definition": "The change in energy as an adatom of Ge and one Al atom of the top layer swap roles, which is negative where that is favoured. Each adatom is in the lowest place that was found near the site, other than those in which it enters the lattice, which can be lower. No path between the two was calculated.", "eV": {"r²SCAN+rVV10": 1.18, "HSE06-D3(BJ)": 1.12, "rev-vdW-DF2": 1.14, "RPBE": 1.15, "ωB97M-V": 1.2}, "agreement": "The slab's 4 methods with dispersion agree on the sign, and span 0.08 eV, or 7% of r²SCAN+rVV10's value. RPBE, without dispersion, has the same sign as r²SCAN+rVV10."}], "states": {"about": "All of these are r²SCAN+rVV10's, unless a key names another method. An atom's number is its place in the cell, and a bonded neighbour is any atom within about 1.3 times the sum of the covalent radii, which at a saddle can be a mere contact. A slab's gap and edges are those of the whole thin slab at its k-points, surface states and underside included, so they aren't the material's own. Those points omit Γ, so they can overstate even the slab's gap, and serve only to compare states. The dipole is the whole cell's, and is positive where its positive end is on top.", "each": [{"state": "Ge as an adatom", "formula": "Al₄₀GeN₄₀H₁₆", "forms_relaxed_by_dft": 2, "bonded_neighbours_Å": {"Ge97": "N8 2.10, Al10 2.63, Al14 2.64", "Al10": "N7 1.82, N12 1.83, N24 1.91, Ge97 2.63"}, "bader_charges_e": {"Ge97": -0.17, "Al10": 2.39}, "gap_eV": {"r²SCAN+rVV10": 1.58, "HSE06-D3(BJ)": 2.21}, "band_edges_from_the_vacuum_eV": {"r²SCAN+rVV10": {"highest_filled": -4.81, "lowest_empty": -3.23}, "HSE06-D3(BJ)": {"highest_filled": -5.08, "lowest_empty": -2.88}}, "dipole_e_Å": 0.83, "positions_Å": "N7 4.51 4.37 13.50; N8 9.78 4.41 13.52; Al10 6.22 5.00 13.48; N12 6.31 6.83 13.45; Al14 9.90 7.52 13.54; N24 7.16 4.38 11.93; Ge97 8.48 5.61 14.67"}, {"state": "Ge in the top layer, and the Al atom that it displaced as an adatom nearby", "formula": "Al₄₀GeN₄₀H₁₆", "forms_relaxed_by_dft": 5, "bonded_neighbours_Å": {"Al97": "N4 1.96, Ge10 2.61, Al6 2.69", "Ge10": "N12 1.86, N7 1.90, N24 2.05, Al97 2.61"}, "bader_charges_e": {"Al97": 0.8, "Ge10": 1.01}, "gap_eV": {"r²SCAN+rVV10": 2.08, "HSE06-D3(BJ)": 2.6}, "band_edges_from_the_vacuum_eV": {"r²SCAN+rVV10": {"highest_filled": -4.71, "lowest_empty": -2.63}, "HSE06-D3(BJ)": {"highest_filled": -4.94, "lowest_empty": -2.34}}, "dipole_e_Å": 0.76, "positions_Å": "N4 6.31 1.91 13.54; Al6 9.92 2.56 13.52; N7 4.52 4.40 13.47; Ge10 6.31 4.97 13.72; N12 6.27 6.82 13.49; N24 7.17 4.38 11.95; Al97 7.53 2.89 14.72"}]}, "run_times": ["relaxations with the learned potential PET-MAD and D3(BJ), 2 runs (97 atoms): 82 to 120 s each on 8 vCPUs (AMD EPYC).", "r²SCAN+rVV10 relaxation in our DFT code, with the learned potential PET-MAD choosing the steps, 7 runs (97 atoms): 30 to 66 s each on 16 vCPUs (AMD EPYC).", "r²SCAN+rVV10 single point in our DFT code, with a search for lower electronic states, 7 runs (97 atoms): 71 to 262 s each on 16 vCPUs (AMD EPYC, Intel Xeon).", "rev-vdW-DF2 single point in our DFT code, with a search for lower electronic states, 2 runs (97 atoms): 42 to 64 s each on 16 vCPUs (AMD EPYC).", "RPBE single point in our DFT code, with a search for lower electronic states, 2 runs (97 atoms): 53 to 197 s each on 16 vCPUs (AMD EPYC, Intel Xeon).", "HSE06-D3(BJ) single point in our DFT code, with a search for lower electronic states, 2 runs (97 atoms): 240 to 434 s each on 16 vCPUs (AMD EPYC, AMD EPYC 9755).", "ωB97M-V single point in our DFT code, with a search for lower electronic states, 2 runs (97 atoms): 741 to 1,195 s each on 16 vCPUs (AMD EPYC)."]}